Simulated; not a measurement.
{"property": "how strain changes a point defect's energies", "host": "silicon", "formula": "Si", "defect": "B on a site of Si paired with an interstitial O", "symbol": "B_Si–O_i", "method": "Plane-wave PAW DFT, in a supercell of 256 sites with one k-point away from Γ, Gaussian smearing of 0.01 eV and no symmetry, at 0 K and without vibrations, dispersion or spin–orbit coupling. Each charge starts from its own lowest site, structure and spin, which a search of many sites, rebonded shapes and random moves had found in r²SCAN and HSE06, without strain and with an older build. HSE06 relaxed the atoms to 0.005 eV/Å without strain, and to 0.01 at each strain of the series. DD-r²SCAN and r²SCAN each moved the atoms again, without strain. Each method has its own lattice and elastic constants, and its cutoff's middle is 510 eV in HSE06, 570 eV in DD-r²SCAN and 570 eV in r²SCAN. DD-r²SCAN is a dielectric-dependent global hybrid on r²SCAN, whose 8.5% of exact exchange is the inverse of r²SCAN's optical permittivity. G₀W₀ gives only the slope of the host's gap, on r²SCAN's orbitals and lattice and among 6×6×6 k-points, and warned that its gap or screening isn't converged. Each relaxed cell was searched for lower electronic states. A strained one starts from the unstrained structure and magnetic order, so another form may come lower under strain. Dipoles come from the stress less the perfect supercell's, averaged over the defect's own symmetry. Charged formation energies have Kumagai and Oba's correction, with r²SCAN's static permittivity and its slope in the strain. Their dipoles take the band edge's own slope, in place of the program's estimated offset.", "known_error": "Against measurements, and as a share of their mean size, HSE06 missed the volumes of 12 dopants in Si, Ge, GaAs and diamond by 20% on average, the pressure shifts of 16 levels in Si, Ge, GaAs and InP by 19%, and the traceless dipoles of 6 defects in Si and diamond by 26%, with every clear sign right. Most of those levels' shifts are largely the band's own. No other host was checked, and so no oxide or nitride.", "definitions": "Strain and stress are positive in tension. The conventional cell's a lies along x and its b in the plane of x and y, and tensors are listed as xx, yy, zz, yz, xz and xy. The elastic dipole is minus the formation energy's slope in the strain, with the atoms' chemical potentials fixed. The relaxation volume is that energy's slope in the pressure, where 1 Å³ is 6.24 meV/GPa. It's the crystal's change of volume at a fixed number of sites. An atom's listed neighbours are only its nearest, and may leave out bonds that are over about a tenth longer. A charged defect's values depend on where its electrons go, and have the Fermi level tied to the valence band's top unless they name the conduction band. Where a strain splits either edge, dipoles and slopes take its mean, while the series takes the highest valence state and the lowest conduction one. Under biaxial strain the crystal is a film on the named plane with a free face, and under uniaxial stress a bar along the named direction with free sides, both by linear elasticity. Slopes are for the printed orientation under each equivalent plane or direction. The series takes at each sign the one that lowers the energy most, as if the defect could turn.", "notes": [], "host_crystal": {"space_group": "Fd-3m", "a_b_c_Å": {"HSE06": [5.439, 5.439, 5.439], "DD-r²SCAN": [5.438, 5.438, 5.438], "r²SCAN": [5.444, 5.444, 5.444]}, "volume_per_atom_Å3": {"HSE06": 20.11, "DD-r²SCAN": 20.1, "r²SCAN": 20.17}, "bulk_modulus_GPa": {"HSE06": 98, "DD-r²SCAN": 99, "r²SCAN": 97}, "elastic_constants_in_HSE06_GPa": {"C11": 169, "C12": 63, "C44": 81}, "band_gap_eV": {"HSE06": 1.14, "DD-r²SCAN": 1.13, "r²SCAN": 0.77}, "gap_under_pressure_meV_per_GPa": {"HSE06": -17.8, "DD-r²SCAN": -17.0, "r²SCAN": -17.7, "G₀W₀": -15.4}, "dipole_to_add_per_unit_charge_for_the_conduction_band_in_HSE06_eV": [-1.7, -1.7, -1.7, 0.0, 0.0, 0.0]}, "states": [{"charge": -1, "net_spin_μB": 0, "structure_in_HSE06": {"point_group_within_0.04_Å": "m", "in_words": "One B has 4 Si at 2.03 to 2.08 Å, and lies 0.16 Å from a site of Si, which in the perfect crystal has 4 neighbours at a mean 2.35 Å. One O lies between the sites, with 2 Si at 1.60 to 1.61 Å. The host's other largest moves are Si by 0.54 Å, Si by 0.40 Å, Si by 0.31 Å and Si by 0.31 Å.", "nearest_atoms_Å": ["B -1.02 -0.23 1.02", "O 1.02 0.23 -1.02", "Si 2.02 -0.54 -2.02", "Si 0.06 1.10 -0.06", "Si -2.20 0.95 2.20", "Si 0.27 -1.45 2.12", "Si -2.12 -1.45 -0.27"]}, "Bader_charges_and_volumes_in_HSE06": "B -1.61 e and 17.3 Å³; O -1.73 e and 15.7 Å³", "elastic_dipole_eV": {"HSE06": [-3.5, -4.3, -3.5, 5.1, -5.0, -5.1], "DD-r²SCAN": [-3.5, -4.3, -3.5, 5.2, -5.1, -5.2], "r²SCAN": [-3.5, -4.3, -3.5, 5.2, -5.0, -5.2]}, "relaxation_volume_Å3": {"HSE06": -6.1, "DD-r²SCAN": -6.1, "r²SCAN": -6.2}, "relaxation_volume_with_the_Fermi_level_at_the_conduction_band_Å3": {"HSE06": -3.3, "DD-r²SCAN": -3.4, "r²SCAN": -3.4}, "slopes_of_the_formation_energy": {"meV_per_%_of_biaxial_strain": {"(0 0 1), (1 0 0)": {"HSE06": 52, "DD-r²SCAN": 53, "r²SCAN": 52}, "(0 1 0)": {"HSE06": 38, "DD-r²SCAN": 38, "r²SCAN": 38}}, "meV_per_%_of_strain_under_uniaxial_stress": {"[1 1 0], [0 1 -1]": {"HSE06": 79, "DD-r²SCAN": 80, "r²SCAN": 79}, "[1 -1 0], [0 1 1]": {"HSE06": -30, "DD-r²SCAN": -31, "r²SCAN": -30}, "[1 0 -1]": {"HSE06": -35, "DD-r²SCAN": -37, "r²SCAN": -36}, "[1 0 1]": {"HSE06": 71, "DD-r²SCAN": 72, "r²SCAN": 71}}}}], "agreement_of_the_methods": "Each of the defect's volumes and slopes has 3 methods. Of the 8 that aren't close to zero, they agree on every sign, and their range is a median 2% of the largest size.", "series_in_HSE06": {"hydrostatic_pressure": {"volume_change_%": [-1.5, 0.0, 1.5], "pressure_GPa": [1.52, 0.0, -1.42], "band_gap_eV": [1.109, 1.136, 1.162], "charge_-1": {"change_in_formation_energy_meV": [-58, 0, 54], "mean_distance_from_B_to_its_4_nearest_Si_Å": [2.046, 2.058, 2.071], "mean_distance_from_O_to_its_2_nearest_Si_Å": [1.607, 1.609, 1.611]}}, "biaxial_strain_on_(0 0 1)_unless_another_is_named": {"strain_%": [-2.0, -1.0, 0.0, 1.0, 2.0], "stress_GPa": [-3.92, -1.9, 0.0, 1.8, 3.49], "volume_change_per_unit_strain": 1.26, "band_gap_eV": [0.89, 1.015, 1.136, 0.965, 0.8], "rise_of_the_valence_top_beyond_its_mean_slope_meV": [97, 46, 0, 86, 169], "what_spin–orbit_coupling_would_add_to_that_rise_meV": [0, 0, 0, -14, -15], "charge_-1": {"plane": ["(0 0 1)", "(0 0 1)", null, "(0 1 0)", "(0 1 0)"], "change_in_formation_energy_meV": [-208, -99, 0, -49, -97], "mean_distance_from_B_to_its_4_nearest_Si_Å": [2.037, 2.047, 2.058, 2.068, 2.078], "mean_distance_from_O_to_its_2_nearest_Si_Å": [1.609, 1.609, 1.609, 1.611, 1.614]}}, "uniaxial_stress_along_[1 1 0]_unless_another_is_named": {"strain_%": [-1.0, 0.0, 1.0], "stress_GPa": [-1.76, 0.0, 1.7], "volume_change_per_unit_strain": 0.59, "band_gap_eV": [1.027, 1.136, 1.048], "rise_of_the_valence_top_beyond_its_mean_slope_meV": [74, 0, 40], "what_spin–orbit_coupling_would_add_to_that_rise_meV": [-13, 0, -5], "charge_-1": {"direction": ["[1 1 0]", null, "[1 0 -1]"], "change_in_formation_energy_meV": [-154, 0, -74], "mean_distance_from_B_to_its_4_nearest_Si_Å": [2.054, 2.058, 2.063], "mean_distance_from_O_to_its_2_nearest_Si_Å": [1.61, 1.609, 1.612]}}}, "run_times": ["HSE06 relaxation and search for lower states of the perfect supercell, in the DFT code (256 atoms): 48 s on one H200.", "HSE06 relaxation and search for lower states, in the DFT code (257 atoms): 59 s on one H200.", "HSE06 relaxations and searches for lower states under strain of the perfect supercell, in the DFT code, 5 runs (256 atoms): 78 to 147 s each on one H200.", "HSE06 relaxations and searches for lower states under strain, in the DFT code (257 atoms): 366 s on one H200.", "DD-r²SCAN relaxation and search for lower states of the perfect supercell, in the DFT code (256 atoms): 62 s on one H200.", "DD-r²SCAN relaxation and search for lower states, in the DFT code (257 atoms): 82 s on one H200.", "r²SCAN relaxation and search for lower states of the perfect supercell, in the DFT code (256 atoms): 229 s on 16 vCPUs (AMD EPYC).", "r²SCAN relaxation and search for lower states, in the DFT code (257 atoms): 226 s on 16 vCPUs (AMD EPYC)."]}